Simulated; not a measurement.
{"formula": "Sr8RhSi2O14", "space_group": "C2", "property": "Bader charges", "method": {"name": "r²SCAN, with Bader's analysis of the density", "program": "our DFT code", "known_error": "In our tests on over 100 crystals, our DFT code's and VASP's mean charges of an element differed by 0.01 e in the median, and by about 0.3 e at most, in perchlorates, where our DFT code's match a calculation with all the electrons."}, "notes": ["Sites are numbered by element in the order of the structure's list, and are given only where an element's atoms differ by 0.05 e or more.", "A Bader charge is not an oxidation state: in a salt it's usually smaller, and in an alloy it also counts how the atoms share the space.", "Our own script averages the atoms' charges, and gives any maximum of the density on a bond between two like atoms of a non-metal or metalloid to those atoms.", "The remaining notes are on the crystal's structure and ground state.", "r²SCAN can choose the wrong magnetic order, or give one to a crystal that really has none."], "caution": "The crystal's structure or ground state is in some doubt; see the notes after the results.", "structure": {"cell": {"a": 18.877, "b": 5.698, "c": 7.205, "beta": 110.23}, "sites": [["Sr", "4c", 0.0236, 0, 0.7987], ["Sr", "4c", 0.0908, 0.4817, 0.4563], ["Sr", "4c", 0.1654, 0.4992, 0.9897], ["Sr", "4c", 0.1849, 0.9949, 0.2896], ["Rh", "2a", 0, 0.501, 0], ["Si", "4c", 0.1737, 0.9726, 0.7063], ["O", "4c", 0.0386, 0.5042, 0.7549], ["O", "4c", 0.0775, 0.2596, 0.1345], ["O", "4c", 0.0773, 0.7383, 0.1336], ["O", "4c", 0.0908, 0.0212, 0.5383], ["O", "4c", 0.1742, 0.0292, 0.9283], ["O", "4c", 0.1965, 0.697, 0.6997], ["O", "4c", 0.2364, 0.1366, 0.6587]], "relaxed_in": "r²SCAN", "starting_structure": "a guess, made by putting other elements into another crystal's structure, and relaxing or resizing it with learned potentials"}, "values": {"mean_charges_e": {"Sr": 1.61, "Rh": 1.5, "Si": 3.28, "O": -1.49}, "charges_of_unlike_sites_e": {"O1": -1.33, "O2": -1.28, "O3": -1.27, "O4": -1.65, "O5": -1.65, "O6": -1.64, "O7": -1.65}, "mean_basin_volumes_Å3": {"Sr": 16.6, "Rh": 10.8, "Si": 2.8, "O": 15.3}}, "ground_state": {"method": "r²SCAN", "program": "our DFT code", "energy_above_hull_meV_per_atom": 1, "magnetic_order": "antiferromagnetic"}, "notes_on_the_results": {"notes": ["The remaining notes are on the crystal's structure and ground state.", "Without a U, the gap in r²SCAN of a compound with moments on an open d shell can be several times too narrow.", "The ground state leaves out spin–orbit coupling, which is strong on Rh, and can change or remove the moments, and with them the order and any gap."]}, "run_times": {"this_property": ["Our DFT code, r²SCAN single point with Bader charges (50 atoms, 60 k-points, spin-polarised): 2.9 min on 16 vCPUs (AMD EPYC)."]}}